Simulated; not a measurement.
{"title": "Diffusion of Os through NiSi₂, as an interstitial", "series": ["Guests in NiSi₂, between the sites", "Os in silicides, between the sites"], "method": "Plane-wave PAW DFT in our DFT code, in a neutral periodic cell of the ideal crystal, of fixed size, at 0 K, with no zero-point energy or spin–orbit coupling. The learned potentials PET-MAD-S 1.6 and PET-OMat-S 1.0 proposed starting structures, and give none of the values. r²SCAN relaxed them with quicker settings: a 2×2×2 k-mesh, a smearing of 0.2 eV, coarser grids, larger cores for a host's late metals, and plane waves that fade out around 390 eV. r²SCAN's energies are single points at those structures, on a 5×5×5 mesh (interpolated from a coarser one) with that cutoff at 570 eV and a search for lower electronic and magnetic states, and are extrapolated from a smearing of 0.1 eV to none. PBEsol, RPBE and optB86b-vdW gave single points on the coarse mesh, with spin only where r²SCAN has moments and with those structures stretched to each one's own lattice, and take r²SCAN's correction for the mesh.", "search": "As the barrier was high, each potential led a search of its own. In the one that is kept, the potential found 26 forms and tried 120 paths between them. Over both, r²SCAN made 59 relaxations, screened the saddles that could matter by single points, and made 32 climbing-image elastic bands, from bent starts. No saddle's vibrations were calculated. The search lets the guest push out a host atom that stays near, but adds no other defect to the ideal crystal. This is diffusion through the perfect lattice, while in a real film grain boundaries are often much faster.", "definitions": "The migration barrier is the highest saddle of the lowest path found on which the guest can travel without end, over the defect's lowest form. The highest saddle over the guest's own element is the solution energy plus the barrier. The guest comes from hexagonal close-packed Os. A relaxation volume is by how much the defect would swell a free crystal, and directions are on the conventional cell's three axes.", "known_errors": "Interstitials' barriers in compounds haven't been checked against measurements. In tests, a final mesh 1.6 times as dense moved 9 barriers by 0.01 eV on average (0.4% of their size, and 0.03 eV at most), and 21 vacancies' formation energies by 0.03 eV on average (1.4% of their size, and 0.13 eV at most). Cells of twice the size moved 14 barriers by 0.09 eV on average (3.0% of their size, and 0.39 eV at most), and 12 vacancies' formation energies by 0.07 eV on average (2.3% of their size, and 0.29 eV at most). VASP in our DFT code's place moved 7 barriers by 0.01 eV on average (0.3% of their size, and 0.02 eV at most), and 4 vacancies' formation energies by 0.01 eV on average (0.3% of their size, and 0.02 eV at most). The search can miss a lower path or form. Of 53 routes that a test searched again, twice as hard and with other potentials, 4 ended with a saddle or a resting form over 0.1 eV lower, and 2 with one that much higher, by up to 23% of the barrier. ", "host": {"name": "NiSi₂", "structure": "fluorite", "space_group": "Fm-3m (225)", "r²SCAN lattice constants, Å": [5.386, 5.386, 5.386], "r²SCAN bulk modulus, GPa": 161, "supercell": "192 sites, at least 15.23 Å from their images", "formation energy, eV per atom": {"r²SCAN": -0.35, "PBEsol": -0.45, "RPBE": -0.31, "optB86b-vdW": -0.33}, "r²SCAN mean Bader charges, e": {"Ni": -0.97, "Si": 0.49}, "r²SCAN chemical potentials, in eV from the pure elements'": {"Ni-rich (where Si vacancies cost nothing)": {"Ni": -0.71, "Si": -0.17}, "Si-rich": {"Ni": -1.05, "Si": 0.0}}}, "values": {"migration barrier, eV": {"r²SCAN": 4.53, "PBEsol": 4.16, "RPBE": 3.89, "optB86b-vdW": 3.96}, "solution energy, eV": {"r²SCAN": 0.6, "PBEsol": 0.61, "RPBE": 0.64, "optB86b-vdW": 0.74}, "highest saddle over the guest's own element, eV": {"r²SCAN": 5.12, "PBEsol": 4.77, "RPBE": 4.53, "optB86b-vdW": 4.7}, "directions": "That barrier is for travel in all three dimensions.", "agreement": "r²SCAN, PBEsol, RPBE and optB86b-vdW put the migration barrier from 3.89 to 4.53 eV, a spread of 14% of r²SCAN's value."}, "rates": {"about": "Each is log₁₀ of a rate in s⁻¹, as ν exp(−E/kT) with that functional's energy. ν is 3.6 THz, the frequency in a sine-shaped well of the limiting hop's r²SCAN height, length and mass. That leaves out the entropy and the number of equivalent hops, which can add two or more decades, and an error of 0.1 eV is 0.75 decades at 400 °C.", "one interstitial's passages over the highest saddle": {"100 °C": {"r²SCAN": -48.6, "PBEsol": -43.6, "RPBE": -40.0, "optB86b-vdW": -41.0}, "400 °C": {"r²SCAN": -21.3, "PBEsol": -18.6, "RPBE": -16.6, "optB86b-vdW": -17.1}, "800 °C": {"r²SCAN": -8.7, "PBEsol": -7.0, "RPBE": -5.7, "optB86b-vdW": -6.1}}}, "the lowest form, in r²SCAN": {"form": "The guest is on a site of Ni, 0.03 Å from its centre. An atom of Ni (2.8 Å from the guest) lies off the sites, 2.33 Å from an atom of Si.", "guest's nearest atoms' distances, Å": {"Si": [2.42, 2.42, 2.42, 2.42, 2.43, 2.43, 2.43, 2.43], "Ni": [2.78]}, "guest's Bader charge, e": -1.88, "guest's Bader volume, Å³": 20.9, "guest's moment, μB": 0.0, "relaxation volume, Å³": 11.0, "atoms around the guest (x y z from it, Å)": "Si -1.42 -1.39 1.39; Si -1.42 -1.39 -1.39; Si -1.42 1.39 1.39; Si -1.42 1.39 -1.39; Si 1.33 -1.43 1.44; Si 1.33 1.44 1.44; Si 1.33 -1.44 -1.44; Si 1.33 1.44 -1.44; Ni 2.78 0.03 -0.03"}, "the highest saddle, in r²SCAN": {"on a hop in which": "an atom of Si moves 2.53 Å and the guest moves 2.4 Å", "guest's nearest atoms' distances, Å": {"Si": [2.25, 2.31, 2.37, 2.39, 2.65], "Ni": [2.49, 2.52, 2.59]}, "guest's Bader charge, e": -1.62, "guest's Bader volume, Å³": 20.0, "guest's moment, μB": 0.0, "relaxation volume, Å³": 18.7, "atoms around the guest (x y z from it, Å)": "Si 0.40 1.58 -1.55; Si -0.67 0.56 2.14; Si -0.56 -2.21 -0.65; Si 2.27 0.21 -0.72; Ni -2.11 -1.02 0.87; Ni 0.81 2.24 0.80; Ni 0.89 -1.02 -2.21; Si 1.89 0.41 1.81; Si -0.58 -2.25 2.06; Si -3.12 0.44 -0.59; Si 2.15 -2.30 -0.69; Ni -1.87 1.86 -2.01"}, "path": {"about": "Energies here are r²SCAN's with the quicker settings, over form A, which is the lowest with the final ones. These hops can be repeated without end, and each round advances the guest by 3.81 Å along [1 0 -1] on average.", "forms": {"A": {"energy, eV": 0.0, "form": "The guest is on a site of Ni, 0.03 Å from its centre. An atom of Ni (2.8 Å from the guest) lies off the sites, 2.33 Å from an atom of Si."}, "B": {"energy, eV": 1.16, "form": "The guest lies off the sites, 2.33 Å from the nearest."}, "C": {"energy, eV": 2.87, "form": "The guest is on a site of Si, 0.2 Å from its centre. An atom of Si (2.4 Å from the guest) lies off the sites, 2.37 Å from an atom of Si."}}, "hops": [{"from": "B", "to": "C", "in which": "an atom of Si moves 2.53 Å and the guest moves 2.4 Å", "top, eV": 4.53}, {"from": "C", "to": "B", "in which": "an atom of Si moves 2.53 Å and the guest moves 2.4 Å", "top, eV": 4.53}]}, "run_times": ["r²SCAN relaxation of the perfect supercell, in our DFT code (192 atoms): 103 s on 16 vCPUs (AMD EPYC).", "r²SCAN single points at the full cutoff, on the fine mesh with a search for lower electronic states, and on the coarse mesh, in our DFT code, 3 runs (192 to 193 atoms): 69 to 89 s each on one H100.", "single points in PBEsol, RPBE, optB86b-vdW, in our DFT code, 2 runs (192 to 193 atoms): 13 to 21 s each on one H100.", "relaxations of a reference crystal or molecule in each functional, in our DFT code, 8 runs (1 to 8 atoms): 11 to 32 s each on 8 vCPUs (AMD EPYC, AMD EPYC 9755, Intel Xeon Platinum 8488C).", "a search for forms and paths with the learned potential PET-MAD-S 1.6, which only proposes structures, 2 runs (193 atoms): 4,394 to 6,589 s each on 16 vCPUs (AMD EPYC, Intel Xeon).", "a stretch of the search for the lowest path, which is many r²SCAN relaxations and elastic bands, in our DFT code, 2 runs (193 atoms): 549 to 803 s each on one H100.", "a search for forms and paths with the learned potential PET-OMat-S 1.0, which only proposes structures (193 atoms): 4,610 s on 8 vCPUs (Intel Xeon)."]}